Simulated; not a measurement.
{"material": "F-43m ZnSe(110) on P6₃/mmc YSF(10-10)", "family": "junctions of semiconductors and insulators", "design": {"substrate": "YSF", "film": "ZnSe", "fit": 1}, "method": "One abrupt interface between two stoichiometric slabs in vacuum, at 0 K, with the film strained to the substrate. Indices are on the axes of each space group's standard setting. Each crystal was relaxed beforehand in r²SCAN+rVV10 in VASP. The learned potential PET-MAD ranked its faces and endings, and with D3 chose the arrangement, and but for magnetic metals and some other magnets set the film's thinning and inner displacements and each slab's far face, which DFT holds as they are. r²SCAN+rVV10 in our DFT code (PAW, 480 eV, dipole correction) relaxed up to 6 Å on each side of the interface, and the same atoms of each slab alone, for up to three pairs of endings. The values are those of the pair with the highest work of separation less the cost of its two cuts, which is the potential's less what the bare slabs gain in DFT. Band edges are those of the unstrained bulk crystals in HSE06, plus any spin–orbit shift from r²SCAN in VASP, lined up by the atoms' potentials in each slab's middle, and followed to the interface along any field there.", "check_against_measurements": {"summary": "The valence offsets were compared with published measurements on 103 pairs, whatever face was measured, and the conduction offsets on 40, many of them derived from measured gaps. They were 0.91 and 0.93 eV off (root mean square). Half of the valence offsets were within 0.38 eV, but 19 missed by over 1 eV, and the worst by 3.9 eV. Sorted afterwards, those with a face that is said to be made neutral by a partly filled plane, or with a warning of a field, did no better than predicting no change, and those with a gap of over 6 eV were about 1.2 eV off. The work and the dipole are unchecked. About a fifth of the library was added after this comparison: most of its magnets, ordered alloys and semimetals, every crystal of over 24 atoms, and those with Pr, Nd or a noble gas.", "properties": {"valence offset": {"bar": "missed, with a mean error in a change of 0.92 eV, against a bar of 0.35 and 1.76 for predicting no change", "least_change_taken_as_resolved": "0.95 eV"}, "conduction offset": {"bar": "missed, with a mean error in a change of 0.70 eV, against a bar of 0.35 and 1.42 for predicting no change", "least_change_taken_as_resolved": "0.95 eV"}}}, "known_limit": "Our DFT code often warns that a k-mesh, which is shifted off Γ, lacks the crystal's symmetry. For 107 bulk crystals with that warning, the HSE06 gaps were within 0.1 eV of VASP's. Its effect on the slabs is untested.", "warnings": ["Nothing tests how far the two crystals would react in time, or whether this interface could be grown. Other faces, endings or oxygen contents can give very different values."], "caution": "Some of these results are doubtful; see the notes after them.", "substrate": {"formula": "YSF", "space_group": "P6_3/mmc", "lattice_lengths_A": [4.027, 4.027, 16.708], "face": "(10-10)", "cells_in_the_ending": 1, "outer_planes_before_relaxing": "F, YS₂ at 1.2 Å, Y₂F₂ at 2.3 Å", "on_the_relaxed_bare_face": "each element's outermost atom lies at a depth of 0.0 Å for F, 0.5 Å for S and 0.9 Å for Y", "hse06_gap_eV": 3.53, "r2scan_rvv10_gap_without_spin_orbit_coupling_eV": 2.94, "spin_orbit_coupling_included": true, "bare_ionisation_energy_eV": 6.97, "bare_electron_affinity_eV": 3.44}, "film": {"formula": "ZnSe", "space_group": "F-43m", "lattice_lengths_A": [5.645, 5.645, 5.645], "face": "(110)", "cells_in_the_ending": 1, "outer_planes_before_relaxing": "ZnSe, ZnSe at 2.0 Å", "on_the_relaxed_bare_face": "each element's outermost atom lies at a depth of 0.0 Å for Se and 0.6 Å for Zn", "note": "The lattice lengths are the unstrained crystal's, and the bare levels the strained film's.", "hse06_gap_eV": 2.34, "r2scan_rvv10_gap_without_spin_orbit_coupling_eV": 1.87, "spin_orbit_coupling_included": true, "bare_ionisation_energy_eV": 6.16, "bare_electron_affinity_eV": 3.82}, "fit": "3 cells of ZnSe(110) on 1 of YSF(10-10), with [1-10] along [1-210], in 67.3 Å² and 132 atoms; the film is strained by +0.9% and −1.3% in the plane and +0.5% along its normal", "values": {"valence_offset_eV": 0.7, "conduction_offset_eV": -0.49, "work_of_separation_J_per_m2": 0.65, "shortest_distance_across_A": 2.27, "interface_dipole_eV": -0.11, "alignment": "straddling (type I), with the lower conduction edge in ZnSe and the higher valence edge in ZnSe"}, "standard_errors": {}, "definitions": {"valence_offset_eV": "The film's valence edge less the substrate's.", "conduction_offset_eV": "The film's conduction edge less the substrate's.", "work_of_separation_J_per_m2": "The energy to part the interface into two relaxed slabs, with the film still strained.", "shortest_distance_across_A": "The shortest distance between an atom of the substrate and one of the film.", "interface_dipole_eV": "How far joining raises the film's levels against the substrate's, from where a common vacuum level puts them."}, "search": ["the learned potential PET-MAD, with D3's dispersion, relaxed 32 placings, and has a work of separation of 0.68 J/m² for this one", "YSF ends, before relaxing and in one cell of its face, in F, YS₂ at 1.2 Å, Y₂F₂ at 2.3 Å", "ZnSe ends, before relaxing and in one cell of its face, in ZnSe, ZnSe at 2.0 Å"], "other_endings": [], "bonding": "shortest distance across 2.27 Å (Zn–S, the film's atom first); contacts within 1.17 times their covalent radii and 0.7 Å of both atoms' shortest: Zn–S 3.0 per nm² at 2.27–2.33 Å, Se–Y 5.9 per nm² at 3.04–3.55 Å", "structure": {"cell_A": [[4.027, 0.0, 0.0], [0.0, 16.708, 0.0], [0.0, 0.0, 56.0]], "symbols": "F Y S S Y Y F F Y S S F Y S S F Y Y F F Y S S F Y S S F Y Y F F Y S S F Y S S F Y Y F F Y S S F Y S S F Y Y F F Y S S F Y S S F Y Y F F Y S S F Zn Se Zn Se Zn Se Zn Se Zn Se Zn Se Zn Se Zn Se Zn Se Zn Se Zn Se Zn Se Zn Se Zn Se Zn Se Zn Se Zn Se Zn Se Zn Se Zn Se Zn Se Zn Se Zn Se Zn Se Zn Se Zn Se Zn Se Zn Se Zn Se Zn Se", "substrate_atoms": 72, "positions_from_the_learned_potential_A": [[2.01, 4.37, 7.62], [4.02, 4.14, 8.53], [0.0, 1.47, 8.17], [0.0, 6.97, 8.48], [2.01, 0.69, 9.7], [2.02, 8.2, 9.68], [2.01, 12.56, 9.73], [2.02, 3.25, 9.88], [4.03, 12.71, 10.86], [0.0, 15.52, 10.6], [0.0, 9.87, 10.7], [0.0, 4.55, 10.69], [2.01, 4.19, 11.98], [2.01, 1.5, 12.25], [2.01, 6.93, 12.02], [2.02, 13.08, 12.07], [0.0, 16.64, 13.11], [0.0, 8.44, 13.1], [0.0, 12.2, 13.07], [4.03, 4.12, 13.05], [2.01, 12.53, 14.29], [2.01, 15.27, 14.29], [2.01, 9.8, 14.29], [2.01, 4.18, 14.29], [0.0, 4.18, 15.45], [0.0, 1.44, 15.45], [0.0, 6.91, 15.45], [0.0, 12.53, 15.45], [2.01, 0.0, 16.61], [2.01, 8.35, 16.61], [2.01, 12.53, 16.61], [2.01, 4.18, 16.61], [4.03, 12.53, 17.78], [4.03, 15.27, 17.78], [4.03, 9.8, 17.78], [4.03, 4.18, 17.78], [2.01, 4.18, 18.94], [2.01, 1.44, 18.94], [2.01, 6.91, 18.94], [2.01, 12.53, 18.94], [0.0, 0.0, 20.1], [0.0, 8.35, 20.1], [0.0, 12.53, 20.1], [0.0, 4.18, 20.1], [2.01, 12.53, 21.26], [2.01, 15.27, 21.26], [2.01, 9.8, 21.26], [2.01, 4.18, 21.26], [0.0, 4.18, 22.43], [0.0, 1.44, 22.43], [0.0, 6.91, 22.43], [0.0, 12.53, 22.43], [2.01, 0.07, 23.61], [2.01, 8.31, 23.64], [2.01, 12.13, 23.61], [2.01, 3.77, 23.65], [4.03, 12.49, 24.68], [0.0, 15.26, 24.58], [4.02, 9.72, 24.76], [4.02, 4.63, 24.66], [2.01, 4.16, 25.85], [2.01, 1.36, 26.06], [2.01, 6.95, 26.12], [2.02, 13.06, 25.76], [4.02, 16.4, 27.08], [0.0, 8.52, 27.21], [0.01, 11.84, 26.9], [4.03, 4.02, 26.99], [1.99, 12.85, 27.89], [2.01, 15.68, 28.67], [2.01, 10.03, 28.28], [4.02, 14.11, 27.34], [4.02, 5.62, 47.76], [2.01, 4.51, 48.38], [2.02, 8.82, 46.3], [0.0, 7.43, 46.2], [0.0, 6.02, 44.19], [2.01, 4.62, 44.24], [2.01, 8.81, 42.22], [4.03, 7.42, 42.22], [0.0, 6.03, 40.21], [2.01, 4.64, 40.21], [2.01, 8.81, 38.2], [4.03, 7.42, 38.2], [0.0, 6.03, 36.2], [2.01, 4.64, 36.2], [2.01, 8.77, 34.22], [4.03, 7.38, 34.16], [4.03, 6.06, 32.06], [2.01, 4.66, 32.17], [2.02, 8.73, 30.21], [0.0, 7.31, 29.97], [4.02, 0.05, 47.76], [2.01, 15.65, 48.38], [2.02, 3.25, 46.3], [0.0, 1.86, 46.2], [0.0, 0.45, 44.19], [2.01, 15.76, 44.24], [2.01, 3.24, 42.22], [4.03, 1.85, 42.22], [0.0, 0.46, 40.21], [2.01, 15.78, 40.21], [2.01, 3.24, 38.2], [4.03, 1.85, 38.2], [0.0, 0.46, 36.2], [2.01, 15.78, 36.2], [2.01, 3.26, 34.2], [4.03, 1.88, 34.17], [0.0, 0.53, 32.1], [2.01, 15.87, 32.39], [2.01, 2.89, 30.58], [4.02, 1.77, 29.97], [4.02, 11.18, 47.76], [2.01, 10.08, 48.38], [2.02, 14.39, 46.3], [0.0, 13.0, 46.2], [0.0, 11.59, 44.19], [2.01, 10.19, 44.24], [2.01, 14.38, 42.22], [4.03, 12.99, 42.22], [0.0, 11.6, 40.21], [2.01, 10.21, 40.21], [2.01, 14.38, 38.2], [4.03, 12.99, 38.2], [0.0, 11.6, 36.2], [2.01, 10.21, 36.2], [2.02, 14.33, 34.26], [0.0, 12.96, 34.18], [0.0, 11.48, 32.21], [2.01, 10.13, 32.21], [2.01, 14.41, 30.55], [4.02, 12.91, 30.24]], "relaxed_positions_A": [[2.01, 4.37, 7.62], [4.02, 4.14, 8.53], [0.0, 1.47, 8.17], [0.0, 6.97, 8.48], [2.01, 0.69, 9.7], [2.02, 8.2, 9.68], [2.01, 12.56, 9.73], [2.02, 3.25, 9.88], [4.03, 12.71, 10.86], [0.0, 15.52, 10.6], [0.0, 9.87, 10.7], [0.0, 4.55, 10.69], [2.01, 4.19, 11.98], [2.01, 1.5, 12.25], [2.01, 6.93, 12.02], [2.02, 13.08, 12.07], [0.0, 16.64, 13.11], [0.0, 8.44, 13.1], [0.0, 12.2, 13.07], [4.03, 4.12, 13.05], [2.01, 12.53, 14.29], [2.01, 15.27, 14.29], [2.01, 9.8, 14.29], [2.01, 4.18, 14.29], [0.0, 4.18, 15.45], [0.0, 1.44, 15.45], [0.0, 6.91, 15.45], [0.0, 12.53, 15.45], [2.01, 0.0, 16.61], [2.01, 8.35, 16.61], [2.01, 12.53, 16.61], [2.01, 4.18, 16.61], [4.03, 12.53, 17.78], [4.03, 15.27, 17.78], [4.03, 9.8, 17.78], [4.03, 4.18, 17.78], [2.01, 4.18, 18.94], [2.01, 1.44, 18.94], [2.01, 6.91, 18.94], [2.01, 12.53, 18.94], [0.0, 0.0, 20.1], [0.0, 8.35, 20.1], [0.0, 12.53, 20.1], [0.0, 4.18, 20.1], [2.01, 12.53, 21.26], [2.01, 15.27, 21.26], [2.01, 9.8, 21.26], [2.01, 4.18, 21.26], [0.0, 4.18, 22.43], [0.0, 1.44, 22.43], [0.0, 6.91, 22.43], [0.0, 12.53, 22.43], [2.01, 0.07, 23.61], [2.01, 8.31, 23.64], [2.01, 12.15, 23.6], [2.01, 3.78, 23.64], [4.03, 12.5, 24.68], [0.0, 15.26, 24.58], [4.03, 9.73, 24.75], [4.03, 4.61, 24.65], [2.01, 4.16, 25.85], [2.01, 1.35, 26.05], [2.01, 6.95, 26.11], [2.01, 13.06, 25.75], [4.02, 16.39, 27.09], [0.0, 8.53, 27.2], [0.0, 11.86, 26.89], [4.03, 4.02, 26.97], [2.0, 12.86, 27.87], [2.01, 15.69, 28.68], [2.01, 10.04, 28.27], [4.03, 14.12, 27.34], [4.02, 5.62, 47.77], [2.01, 4.51, 48.39], [2.01, 8.83, 46.31], [-0.0, 7.43, 46.21], [0.0, 6.02, 44.2], [2.01, 4.62, 44.25], [2.01, 8.81, 42.23], [4.03, 7.43, 42.23], [-0.0, 6.03, 40.22], [2.01, 4.64, 40.22], [2.01, 8.81, 38.21], [4.03, 7.43, 38.21], [-0.0, 6.03, 36.21], [2.01, 4.64, 36.21], [2.01, 8.77, 34.22], [4.03, 7.38, 34.16], [4.03, 6.07, 32.07], [2.01, 4.66, 32.18], [2.01, 8.72, 30.19], [0.0, 7.3, 29.97], [4.02, 0.05, 47.77], [2.01, 15.65, 48.39], [2.01, 3.26, 46.31], [-0.0, 1.86, 46.21], [0.0, 0.45, 44.2], [2.01, 15.76, 44.25], [2.01, 3.24, 42.23], [4.03, 1.86, 42.23], [-0.0, 0.46, 40.22], [2.01, 15.78, 40.22], [2.01, 3.24, 38.21], [4.03, 1.86, 38.21], [-0.0, 0.46, 36.21], [2.01, 15.78, 36.21], [2.01, 3.27, 34.21], [4.03, 1.88, 34.19], [-0.0, 0.54, 32.1], [2.01, 15.88, 32.4], [2.01, 2.89, 30.58], [4.02, 1.78, 29.96], [4.02, 11.19, 47.77], [2.01, 10.08, 48.39], [2.01, 14.4, 46.31], [-0.0, 13.0, 46.21], [0.0, 11.59, 44.2], [2.01, 10.19, 44.25], [2.01, 14.38, 42.23], [4.03, 13.0, 42.23], [-0.0, 11.6, 40.22], [2.01, 10.21, 40.22], [2.01, 14.38, 38.21], [4.03, 13.0, 38.21], [-0.0, 11.6, 36.21], [2.01, 10.21, 36.21], [2.01, 14.33, 34.27], [0.0, 12.95, 34.18], [0.0, 11.48, 32.2], [2.01, 10.12, 32.2], [2.01, 14.42, 30.56], [4.02, 12.92, 30.25]], "largest_force_eV_per_A": 0.022}, "notes_on_the_results": {"warnings": ["The joined cell has rearranged, moving an atom of F in YSF by 2.6 Å, and another search could end elsewhere."]}, "run_times": ["structure search with the learned potential PET-MAD and D3 (132 atoms): 386 s on 16 vCPUs (AMD EPYC).", "r²SCAN+rVV10 potentials and edges of a bulk crystal in our DFT code, 2 runs (2 to 12 atoms): 5 to 7 s each on 16 vCPUs (AMD EPYC, Intel Xeon).", "HSE06 band edges of a bulk crystal in our DFT code, 2 runs (2 to 12 atoms): 6 to 9 s each on 16 vCPUs (AMD EPYC).", "r²SCAN+rVV10 relaxation of a slab in our DFT code, 3 runs (60 to 132 atoms): 60 to 319 s each on 16 vCPUs (Intel Xeon).", "r²SCAN+rVV10 single point of a slab in our DFT code, 3 runs (60 to 132 atoms): 34 to 294 s each on 16 vCPUs (AMD EPYC, Intel Xeon)."]}